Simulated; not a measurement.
{"series": "Diffusion of Ga along interfaces of Mo (bcc)", "what_changes": "the liner or cap", "about": "These values are gathered from the members' own records, and the series may have further members that aren't given here. A pair of members is compared in the methods that have both. The methods disagree on it if two put it in opposite orders, each by more than any stated margin, and it's otherwise too close to tell if one is within that margin. Signs are counted likewise. A percentage is null where the mean size is within the margin. Agreement between methods doesn't show that they're right.", "quantities": [{"quantity": "activation energy in the easiest direction, in eV", "methods_and_checks": ["r²SCAN forms and saddles in the DFT code, from a learned potential's search, with the other methods as single points on those structures, scaled to their own lattices. They're at 0 K, with one defect in a small periodic cell. Each activation energy counts from the lowest state in its own cell, so an interface that binds the mover can have a higher one than the crystal and still carry more. H, B, C, N and O were made to travel only as interstitials. Guests weren't tried inside the liner or cap. This sort missed its lab check, of activation energies along wires' interfaces. Differences between liners or caps were off by 0.39 eV, or 128% of their measured size. Real liners and caps are often amorphous, and ours are crystals."], "members": [{"member": "coincidence interface of Mo(001) with TiN(001)", "note": "For Ga in place of Mo, with one Mo vacancy, at the interface: its highest hop along [010] moves 3 atoms at once, by 6.7 Å in all, in a cell only 8.9 Å wide, so its barrier may depend on that width.", "r²SCAN": 3.34, "PBEsol": 3.36, "RPBE": 3.04}, {"member": "coincidence interface of Mo(110) with Ti-terminated TiN(111)", "r²SCAN": 4.03, "PBEsol": 3.91, "RPBE": 3.64}, {"member": "coincidence interface of Mo(110) with β-Si3N4(0001)", "r²SCAN": 3.98, "PBEsol": 4.15, "RPBE": 3.69}], "agreement": {"margin": 0.05, "all methods": {"on_each_member's_sign": {"agree": 3, "disagree": 0}, "on_each_pair's_order": {"agree": 2, "disagree": 0, "too_close_to_tell": 1}}, "PBEsol against r²SCAN": {"on_each_member's_sign": {"agree": 3, "disagree": 0}, "on_each_pair's_order": {"agree": 2, "disagree": 0, "too_close_to_tell": 1}, "mean_difference": 0.0233, "mean_absolute_difference_as_percent_of_the_mean_size": 2.7, "mean_absolute_difference_in_changes_between_members_as_percent_of_their_mean_size": 42.0}, "RPBE against r²SCAN": {"on_each_member's_sign": {"agree": 3, "disagree": 0}, "on_each_pair's_order": {"agree": 2, "disagree": 0, "too_close_to_tell": 1}, "mean_difference": -0.327, "mean_absolute_difference_as_percent_of_the_mean_size": 8.6, "mean_absolute_difference_in_changes_between_members_as_percent_of_their_mean_size": 14.5}}}, {"quantity": "segregation energy of the lowest state, in eV (negative where it's bound)", "methods_and_checks": ["r²SCAN forms and saddles in the DFT code, from a learned potential's search, with the other methods as single points on those structures, scaled to their own lattices. They're at 0 K, with one defect in a small periodic cell. Each activation energy counts from the lowest state in its own cell, so an interface that binds the mover can have a higher one than the crystal and still carry more. H, B, C, N and O were made to travel only as interstitials. Guests weren't tried inside the liner or cap. This sort missed its lab check, of activation energies along wires' interfaces. Differences between liners or caps were off by 0.39 eV, or 128% of their measured size. Real liners and caps are often amorphous, and ours are crystals."], "members": [{"member": "coincidence interface of Mo(001) with TiN(001)", "note": "For Ga in place of Mo, with one Mo vacancy, at the interface: its highest hop along [010] moves 3 atoms at once, by 6.7 Å in all, in a cell only 8.9 Å wide, so its barrier may depend on that width.", "r²SCAN": -1.64, "PBEsol": -1.58, "RPBE": -1.46}, {"member": "coincidence interface of Mo(110) with Ti-terminated TiN(111)", "r²SCAN": -0.42, "PBEsol": -0.38, "RPBE": -0.38}, {"member": "coincidence interface of Mo(110) with β-Si3N4(0001)", "r²SCAN": -0.66, "PBEsol": -0.57, "RPBE": -0.7}], "agreement": {"margin": 0.05, "all methods": {"on_each_member's_sign": {"agree": 3, "disagree": 0}, "on_each_pair's_order": {"agree": 3, "disagree": 0}}, "PBEsol against r²SCAN": {"on_each_member's_sign": {"agree": 3, "disagree": 0}, "on_each_pair's_order": {"agree": 3, "disagree": 0}, "mean_difference": 0.0633, "mean_absolute_difference_as_percent_of_the_mean_size": 7.0, "mean_absolute_difference_in_changes_between_members_as_percent_of_their_mean_size": 4.1}, "RPBE against r²SCAN": {"on_each_member's_sign": {"agree": 3, "disagree": 0}, "on_each_pair's_order": {"agree": 3, "disagree": 0}, "mean_difference": 0.06, "mean_absolute_difference_as_percent_of_the_mean_size": 9.6, "mean_absolute_difference_in_changes_between_members_as_percent_of_their_mean_size": 18.0}}}, {"quantity": "activation energy in the easiest direction less the perfect crystal's, in eV", "methods_and_checks": ["r²SCAN forms and saddles in the DFT code, from a learned potential's search, with the other methods as single points on those structures, scaled to their own lattices. They're at 0 K, with one defect in a small periodic cell. Each activation energy counts from the lowest state in its own cell, so an interface that binds the mover can have a higher one than the crystal and still carry more. H, B, C, N and O were made to travel only as interstitials. Guests weren't tried inside the liner or cap. This sort missed its lab check, of activation energies along wires' interfaces. Differences between liners or caps were off by 0.39 eV, or 128% of their measured size. Real liners and caps are often amorphous, and ours are crystals."], "members": [{"member": "coincidence interface of Mo(001) with TiN(001)", "note": "For Ga in place of Mo, with one Mo vacancy, at the interface: its highest hop along [010] moves 3 atoms at once, by 6.7 Å in all, in a cell only 8.9 Å wide, so its barrier may depend on that width.", "r²SCAN": -0.98, "PBEsol": -0.79, "RPBE": -0.84}, {"member": "coincidence interface of Mo(110) with Ti-terminated TiN(111)", "r²SCAN": -0.29, "PBEsol": -0.24, "RPBE": -0.23}, {"member": "coincidence interface of Mo(110) with β-Si3N4(0001)", "r²SCAN": -0.34, "PBEsol": 0.0, "RPBE": -0.19}], "agreement": {"margin": 0.05, "all methods": {"on_each_member's_sign": {"agree": 2, "disagree": 0, "too_close_to_tell": 1}, "on_each_pair's_order": {"agree": 2, "disagree": 0, "too_close_to_tell": 1}}, "PBEsol against r²SCAN": {"on_each_member's_sign": {"agree": 2, "disagree": 0, "too_close_to_tell": 1}, "on_each_pair's_order": {"agree": 2, "disagree": 0, "too_close_to_tell": 1}, "mean_difference": 0.193, "mean_absolute_difference_as_percent_of_the_mean_size": 36.0, "mean_absolute_difference_in_changes_between_members_as_percent_of_their_mean_size": 42.0}, "RPBE against r²SCAN": {"on_each_member's_sign": {"agree": 3, "disagree": 0}, "on_each_pair's_order": {"agree": 2, "disagree": 0, "too_close_to_tell": 1}, "mean_difference": 0.117, "mean_absolute_difference_as_percent_of_the_mean_size": 21.7, "mean_absolute_difference_in_changes_between_members_as_percent_of_their_mean_size": 13.0}}}, {"quantity": "activation energy of that mover's dilute flux in the easiest direction less the perfect crystal's, in eV (with the segregation energy counted)", "methods_and_checks": ["r²SCAN forms and saddles in the DFT code, from a learned potential's search, with the other methods as single points on those structures, scaled to their own lattices. They're at 0 K, with one defect in a small periodic cell. Each activation energy counts from the lowest state in its own cell, so an interface that binds the mover can have a higher one than the crystal and still carry more. H, B, C, N and O were made to travel only as interstitials. Guests weren't tried inside the liner or cap. This sort missed its lab check, of activation energies along wires' interfaces. Differences between liners or caps were off by 0.39 eV, or 128% of their measured size. Real liners and caps are often amorphous, and ours are crystals."], "members": [{"member": "coincidence interface of Mo(001) with TiN(001)", "note": "For Ga in place of Mo, with one Mo vacancy, at the interface: its highest hop along [010] moves 3 atoms at once, by 6.7 Å in all, in a cell only 8.9 Å wide, so its barrier may depend on that width.", "r²SCAN": -2.62, "PBEsol": -2.37, "RPBE": -2.3}, {"member": "coincidence interface of Mo(110) with Ti-terminated TiN(111)", "r²SCAN": -0.7, "PBEsol": -0.61, "RPBE": -0.61}, {"member": "coincidence interface of Mo(110) with β-Si3N4(0001)", "r²SCAN": -1.0, "PBEsol": -0.57, "RPBE": -0.89}], "agreement": {"margin": 0.05, "all methods": {"on_each_member's_sign": {"agree": 3, "disagree": 0}, "on_each_pair's_order": {"agree": 2, "disagree": 0, "too_close_to_tell": 1}}, "PBEsol against r²SCAN": {"on_each_member's_sign": {"agree": 3, "disagree": 0}, "on_each_pair's_order": {"agree": 2, "disagree": 0, "too_close_to_tell": 1}, "mean_difference": 0.257, "mean_absolute_difference_as_percent_of_the_mean_size": 17.8, "mean_absolute_difference_in_changes_between_members_as_percent_of_their_mean_size": 17.7}, "RPBE against r²SCAN": {"on_each_member's_sign": {"agree": 3, "disagree": 0}, "on_each_pair's_order": {"agree": 3, "disagree": 0}, "mean_difference": 0.173, "mean_absolute_difference_as_percent_of_the_mean_size": 12.0, "mean_absolute_difference_in_changes_between_members_as_percent_of_their_mean_size": 12.0}}}]}